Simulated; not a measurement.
{"material": "Fm-3m MgS(100) on Fm-3m TmN(100)", "family": "junctions of semiconductors and insulators", "design": {"substrate": "TmN", "film": "MgS", "fit": 1}, "method": "One abrupt interface between two stoichiometric slabs in vacuum, at 0 K, with the film strained to the substrate. Indices are on the axes of each space group's standard setting. Each crystal was relaxed beforehand in r²SCAN+rVV10 in VASP. The learned potential PET-MAD ranked its faces and endings, and with D3 chose the arrangement, and but for magnetic metals and some other magnets set the film's thinning and inner displacements and each slab's far face, which DFT holds as they are. r²SCAN+rVV10 in our DFT code (PAW, 480 eV, dipole correction) relaxed up to 6 Å on each side of the interface, and the same atoms of each slab alone, for up to three pairs of endings. The values are those of the pair with the highest work of separation less the cost of its two cuts, which is the potential's less what the bare slabs gain in DFT. Band edges are those of the unstrained bulk crystals in HSE06, plus any spin–orbit shift from r²SCAN in VASP, lined up by the atoms' potentials in each slab's middle, and followed to the interface along any field there.", "check_against_measurements": {"summary": "The valence offsets were compared with published measurements on 103 pairs, whatever face was measured, and the conduction offsets on 40, many of them derived from measured gaps. They were 0.91 and 0.93 eV off (root mean square). Half of the valence offsets were within 0.38 eV, but 19 missed by over 1 eV, and the worst by 3.9 eV. Sorted afterwards, those with a face that is said to be made neutral by a partly filled plane, or with a warning of a field, did no better than predicting no change, and those with a gap of over 6 eV were about 1.2 eV off. The work and the dipole are unchecked. About a fifth of the library was added after this comparison: most of its magnets, ordered alloys and semimetals, every crystal of over 24 atoms, and those with Pr, Nd or a noble gas.", "properties": {"valence offset": {"bar": "missed, with a mean error in a change of 0.92 eV, against a bar of 0.35 and 1.76 for predicting no change", "least_change_taken_as_resolved": "0.95 eV"}, "conduction offset": {"bar": "missed, with a mean error in a change of 0.70 eV, against a bar of 0.35 and 1.42 for predicting no change", "least_change_taken_as_resolved": "0.95 eV"}}}, "known_limit": "Where our DFT code holds a lanthanide's 4f shell in the core, it uses pslibrary's PAW files with an added f projector. That projector was set by agreement with VASP, so a repeat in VASP isn't wholly independent. Our DFT code often warns that a k-mesh, which is shifted off Γ, lacks the crystal's symmetry. For 107 bulk crystals with that warning, the HSE06 gaps were within 0.1 eV of VASP's. Its effect on the slabs is untested.", "warnings": ["The 4f electrons of Tm are held in the core, as for a trivalent atom, by pslibrary's PAW files with an added f projector that was set by agreement with VASP.", "Nothing tests how far the two crystals would react in time, or whether this interface could be grown. Other faces, endings or oxygen contents can give very different values."], "substrate": {"formula": "TmN", "space_group": "Fm-3m", "lattice_lengths_A": [4.776, 4.776, 4.776], "face": "(100)", "cells_in_the_ending": 1, "outer_planes_before_relaxing": "TmN, TmN at 2.4 Å", "on_the_relaxed_bare_face": "each element's outermost atom lies at a depth of 0.0 Å for Tm and 0.0 Å for N", "hse06_gap_eV": 0.94, "r2scan_rvv10_gap_without_spin_orbit_coupling_eV": 0.48, "spin_orbit_coupling_included": true, "bare_ionisation_energy_eV": 4.0, "bare_electron_affinity_eV": 3.06}, "film": {"formula": "MgS", "space_group": "Fm-3m", "lattice_lengths_A": [5.18, 5.18, 5.18], "face": "(100)", "cells_in_the_ending": 1, "outer_planes_before_relaxing": "MgS, MgS at 2.6 Å", "on_the_relaxed_bare_face": "each element's outermost atom lies at a depth of 0.0 Å for S and 0.2 Å for Mg", "note": "The lattice lengths are the unstrained crystal's, and the bare levels the strained film's.", "hse06_gap_eV": 3.83, "r2scan_rvv10_gap_without_spin_orbit_coupling_eV": 3.46, "spin_orbit_coupling_included": false, "bare_ionisation_energy_eV": 5.91, "bare_electron_affinity_eV": 2.08}, "fit": "4 cells of MgS(100) on 5 of TmN(100), with [01-1] along [01-3], in 57.0 Å² and 156 atoms; the film is strained by +3.1% and +3.1% in the plane and −1.5% along its normal", "values": {"valence_offset_eV": -1.68, "conduction_offset_eV": 1.22, "work_of_separation_J_per_m2": 0.66, "shortest_distance_across_A": 2.16, "interface_dipole_eV": 0.24, "alignment": "straddling (type I), with the lower conduction edge in TmN and the higher valence edge in TmN"}, "standard_errors": {}, "definitions": {"valence_offset_eV": "The film's valence edge less the substrate's.", "conduction_offset_eV": "The film's conduction edge less the substrate's.", "work_of_separation_J_per_m2": "The energy to part the interface into two relaxed slabs, with the film still strained.", "shortest_distance_across_A": "The shortest distance between an atom of the substrate and one of the film.", "interface_dipole_eV": "How far joining raises the film's levels against the substrate's, from where a common vacuum level puts them."}, "search": ["the learned potential PET-MAD, with D3's dispersion, relaxed 32 placings, and has a work of separation of 0.85 J/m² for this one", "TmN ends, before relaxing and in one cell of its face, in TmN, TmN at 2.4 Å", "MgS ends, before relaxing and in one cell of its face, in MgS, MgS at 2.6 Å", "the potential has no spin, and was given Y in place of Tm"], "other_endings": [], "bonding": "shortest distance across 2.16 Å (Mg–N, the film's atom first); contacts within 1.17 times their covalent radii and 0.7 Å of both atoms' shortest: Mg–N 1.8 per nm² at 2.16 Å, S–Tm 7.0 per nm² at 2.96–3.19 Å, Mg–Tm 8.8 per nm² at 3.38–3.68 Å", "structure": {"cell_A": [[3.377, 6.755, 0.0], [-6.755, 3.377, 0.0], [0.0, 0.0, 53.76]], "symbols": "Tm N Tm N Tm N Tm N Tm N Tm N Tm N Tm N Tm N Tm N Tm N Tm N Tm N Tm N Tm N Tm N Tm N Tm N Tm N Tm N Tm N Tm N Tm N Tm N Tm N Tm N Tm N Tm N Tm N Tm N Tm N Tm N Tm N Tm N Tm N Tm N Tm N Tm N Tm N Tm N Tm N Tm N Tm N Tm N Tm N Tm N Tm N Tm N Tm N Tm N Mg S Mg S Mg S Mg S Mg S Mg S Mg S Mg S Mg S Mg S Mg S Mg S Mg S Mg S Mg S Mg S Mg S Mg S Mg S Mg S Mg S Mg S Mg S Mg S Mg S Mg S Mg S Mg S", "substrate_atoms": 100, "positions_from_the_learned_potential_A": [[-1.69, 5.06, 6.77], [-3.38, 3.38, 6.83], [-3.38, 3.38, 9.19], [-1.69, 5.07, 9.18], [-1.69, 5.07, 11.69], [-3.38, 3.38, 11.69], [-3.38, 3.38, 14.07], [-1.69, 5.07, 14.07], [-1.69, 5.07, 16.46], [-3.38, 3.38, 16.46], [-3.38, 3.38, 18.85], [-1.69, 5.07, 18.85], [-1.69, 5.07, 21.24], [-3.38, 3.38, 21.24], [-3.38, 3.38, 23.63], [-1.69, 5.07, 23.63], [-1.7, 5.07, 26.12], [-3.4, 3.35, 26.14], [-3.33, 3.36, 28.6], [-1.74, 5.04, 28.42], [-1.69, 8.44, 6.77], [-3.38, 6.75, 6.83], [-3.38, 6.75, 9.19], [-1.69, 8.44, 9.18], [-1.69, 8.44, 11.69], [-3.38, 6.76, 11.69], [-3.38, 6.76, 14.07], [-1.69, 8.44, 14.07], [-1.69, 8.44, 16.46], [-3.38, 6.76, 16.46], [-3.38, 6.76, 18.85], [-1.69, 8.44, 18.85], [-1.69, 8.44, 21.24], [-3.38, 6.76, 21.24], [-3.38, 6.76, 23.63], [-1.69, 8.44, 23.63], [-1.69, 8.44, 26.11], [-3.37, 6.79, 26.14], [-3.42, 6.74, 28.62], [-1.68, 8.41, 28.91], [-5.07, 5.06, 6.77], [3.37, 6.75, 6.83], [-6.75, 3.38, 9.19], [-5.07, 5.07, 9.18], [-5.07, 5.07, 11.69], [0.0, 0.0, 11.69], [0.0, 0.0, 14.07], [-5.07, 5.07, 14.07], [-5.07, 5.07, 16.46], [0.0, 0.0, 16.46], [0.0, 0.0, 18.85], [-5.07, 5.07, 18.85], [-5.07, 5.07, 21.24], [0.0, 0.0, 21.24], [0.0, 0.0, 23.63], [-5.07, 5.07, 23.63], [-5.06, 5.05, 26.12], [-3.35, 10.11, 26.12], [0.01, 0.05, 28.63], [-5.05, 5.08, 28.42], [1.69, 5.06, 6.77], [-0.0, 3.38, 6.83], [0.0, 3.38, 9.19], [1.69, 5.07, 9.18], [1.69, 5.07, 11.69], [0.0, 3.38, 11.69], [0.0, 3.38, 14.07], [1.69, 5.07, 14.07], [1.69, 5.07, 16.46], [0.0, 3.38, 16.46], [0.0, 3.38, 18.85], [1.69, 5.07, 18.85], [1.69, 5.07, 21.24], [0.0, 3.38, 21.24], [0.0, 3.38, 23.63], [1.69, 5.07, 23.63], [1.7, 5.08, 26.13], [0.0, 3.39, 26.13], [-0.01, 3.39, 28.46], [1.68, 5.12, 28.45], [-1.69, 1.69, 6.77], [-0.0, 6.75, 6.83], [0.0, 6.75, 9.19], [-1.69, 1.69, 9.18], [-1.69, 1.69, 11.69], [0.0, 6.76, 11.69], [0.0, 6.76, 14.07], [-1.69, 1.69, 14.07], [-1.69, 1.69, 16.46], [0.0, 6.76, 16.46], [0.0, 6.76, 18.85], [-1.69, 1.69, 18.85], [-1.69, 1.69, 21.24], [0.0, 6.76, 21.24], [0.0, 6.76, 23.63], [-1.69, 1.69, 23.63], [-1.69, 1.68, 26.12], [-0.03, 6.77, 26.15], [0.0, 6.72, 28.6], [-1.66, 1.67, 28.4], [1.68, 6.49, 46.81], [-0.85, 5.64, 46.99], [-0.85, 5.64, 44.41], [-1.7, 8.17, 44.34], [-3.38, 4.79, 41.82], [-0.85, 5.64, 41.82], [-0.85, 5.64, 39.27], [-0.01, 3.1, 39.27], [-3.38, 4.79, 36.71], [-0.85, 5.64, 36.71], [-0.79, 5.72, 34.18], [-3.39, 4.8, 34.2], [-3.04, 4.94, 31.82], [-0.65, 5.7, 31.51], [-0.01, 3.11, 46.81], [-2.54, 2.26, 46.99], [-2.54, 2.26, 44.41], [-3.38, 4.79, 44.34], [-1.69, 8.17, 41.82], [-2.54, 2.26, 41.82], [-2.54, 2.26, 39.27], [1.68, 6.48, 39.27], [-1.69, 8.17, 36.71], [-2.54, 2.26, 36.71], [-2.62, 2.29, 34.14], [-1.7, 8.17, 34.04], [-1.62, 8.38, 31.11], [-2.59, 2.56, 31.48], [-1.7, 8.18, 46.81], [-4.23, 7.32, 46.99], [-4.22, 7.33, 44.41], [1.68, 6.48, 44.34], [-0.01, 3.1, 41.82], [-4.23, 7.32, 41.82], [-4.23, 7.32, 39.27], [-3.38, 4.79, 39.27], [-0.01, 3.1, 36.71], [-4.23, 7.32, 36.71], [-4.17, 7.28, 34.19], [-0.01, 3.11, 34.21], [-0.06, 2.95, 31.83], [-4.25, 7.08, 31.5], [-3.38, 4.8, 46.81], [-5.92, 3.95, 46.99], [-5.91, 3.95, 44.41], [-0.01, 3.1, 44.34], [1.68, 6.48, 41.82], [-5.92, 3.95, 41.82], [-5.92, 3.95, 39.27], [-1.69, 8.17, 39.27], [1.68, 6.48, 36.71], [-5.92, 3.95, 36.71], [-5.94, 3.88, 34.16], [1.68, 6.48, 34.19], [1.76, 6.1, 31.78], [-6.21, 3.88, 31.49]], "relaxed_positions_A": [[-1.69, 5.06, 6.77], [-3.38, 3.38, 6.83], [-3.38, 3.38, 9.19], [-1.69, 5.07, 9.18], [-1.69, 5.07, 11.69], [-3.38, 3.38, 11.69], [-3.38, 3.38, 14.07], [-1.69, 5.07, 14.07], [-1.69, 5.07, 16.46], [-3.38, 3.38, 16.46], [-3.38, 3.38, 18.85], [-1.69, 5.07, 18.85], [-1.69, 5.07, 21.24], [-3.38, 3.38, 21.24], [-3.38, 3.38, 23.63], [-1.69, 5.07, 23.63], [-1.7, 5.08, 26.01], [-3.39, 3.35, 26.03], [-3.32, 3.37, 28.38], [-1.74, 5.04, 28.27], [-1.69, 8.44, 6.77], [-3.38, 6.75, 6.83], [-3.38, 6.75, 9.19], [-1.69, 8.44, 9.18], [-1.69, 8.44, 11.69], [-3.38, 6.76, 11.69], [-3.38, 6.76, 14.07], [-1.69, 8.44, 14.07], [-1.69, 8.44, 16.46], [-3.38, 6.76, 16.46], [-3.38, 6.76, 18.85], [-1.69, 8.44, 18.85], [-1.69, 8.44, 21.24], [-3.38, 6.76, 21.24], [-3.38, 6.76, 23.63], [-1.69, 8.44, 23.63], [-1.7, 8.44, 26.02], [-3.37, 6.78, 26.03], [-3.44, 6.74, 28.4], [-1.68, 8.41, 28.63], [-5.07, 5.06, 6.77], [3.37, 6.75, 6.83], [-6.75, 3.38, 9.19], [-5.07, 5.07, 9.18], [-5.07, 5.07, 11.69], [0.0, 0.0, 11.69], [0.0, 0.0, 14.07], [-5.07, 5.07, 14.07], [-5.07, 5.07, 16.46], [0.0, 0.0, 16.46], [0.0, 0.0, 18.85], [-5.07, 5.07, 18.85], [-5.07, 5.07, 21.24], [0.0, 0.0, 21.24], [0.0, 0.0, 23.63], [-5.07, 5.07, 23.63], [-5.06, 5.05, 26.01], [-3.35, 10.12, 26.02], [0.0, 0.07, 28.41], [-5.05, 5.09, 28.26], [1.69, 5.06, 6.77], [-0.0, 3.38, 6.83], [0.0, 3.38, 9.19], [1.69, 5.07, 9.18], [1.69, 5.07, 11.69], [0.0, 3.38, 11.69], [0.0, 3.38, 14.07], [1.69, 5.07, 14.07], [1.69, 5.07, 16.46], [0.0, 3.38, 16.46], [0.0, 3.38, 18.85], [1.69, 5.07, 18.85], [1.69, 5.07, 21.24], [0.0, 3.38, 21.24], [0.0, 3.38, 23.63], [1.69, 5.07, 23.63], [1.71, 5.08, 26.02], [0.0, 3.39, 26.02], [-0.01, 3.39, 28.27], [1.67, 5.12, 28.3], [-1.69, 1.69, 6.77], [-0.0, 6.75, 6.83], [0.0, 6.75, 9.19], [-1.69, 1.69, 9.18], [-1.69, 1.69, 11.69], [0.0, 6.76, 11.69], [0.0, 6.76, 14.07], [-1.69, 1.69, 14.07], [-1.69, 1.69, 16.46], [0.0, 6.76, 16.46], [0.0, 6.76, 18.85], [-1.69, 1.69, 18.85], [-1.69, 1.69, 21.24], [0.0, 6.76, 21.24], [0.0, 6.76, 23.63], [-1.69, 1.69, 23.63], [-1.7, 1.68, 26.01], [-0.02, 6.76, 26.04], [0.01, 6.71, 28.38], [-1.65, 1.68, 28.25], [1.68, 6.48, 46.63], [-0.86, 5.62, 46.8], [-0.85, 5.63, 44.23], [-1.7, 8.16, 44.16], [-3.39, 4.78, 41.63], [-0.85, 5.62, 41.63], [-0.85, 5.62, 39.08], [-0.01, 3.09, 39.08], [-3.39, 4.78, 36.53], [-0.85, 5.62, 36.53], [-0.8, 5.72, 33.97], [-3.4, 4.79, 34.01], [-3.04, 4.94, 31.59], [-0.66, 5.72, 31.34], [-0.01, 3.1, 46.63], [-2.54, 2.25, 46.8], [-2.54, 2.25, 44.23], [-3.39, 4.78, 44.16], [-1.7, 8.16, 41.63], [-2.54, 2.25, 41.63], [-2.54, 2.25, 39.08], [1.68, 6.47, 39.08], [-1.7, 8.16, 36.53], [-2.54, 2.25, 36.53], [-2.63, 2.27, 33.92], [-1.71, 8.16, 33.93], [-1.61, 8.39, 30.79], [-2.61, 2.55, 31.3], [-1.7, 8.16, 46.63], [-4.23, 7.31, 46.8], [-4.23, 7.32, 44.23], [1.68, 6.47, 44.16], [-0.01, 3.09, 41.63], [-4.23, 7.31, 41.63], [-4.23, 7.31, 39.08], [-3.39, 4.78, 39.08], [-0.01, 3.09, 36.53], [-4.23, 7.31, 36.53], [-4.17, 7.27, 33.98], [-0.02, 3.09, 34.01], [-0.05, 2.93, 31.61], [-4.26, 7.06, 31.32], [-3.39, 4.79, 46.63], [-5.92, 3.94, 46.8], [-5.92, 3.94, 44.23], [-0.01, 3.09, 44.16], [1.68, 6.47, 41.63], [-5.92, 3.94, 41.63], [-5.92, 3.94, 39.08], [-1.7, 8.16, 39.08], [1.68, 6.47, 36.53], [-5.92, 3.94, 36.53], [-5.94, 3.86, 33.94], [1.68, 6.47, 33.99], [1.76, 6.08, 31.54], [-6.22, 3.85, 31.29]], "largest_force_eV_per_A": 0.063}, "run_times": ["structure search with the learned potential PET-MAD and D3 (156 atoms): 177 s on 16 vCPUs (Intel Xeon).", "r²SCAN+rVV10 potentials and edges of a bulk crystal in our DFT code, 2 runs (2 atoms): 3 to 4 s each on 16 vCPUs (AMD EPYC).", "HSE06 band edges of a bulk crystal in our DFT code (2 atoms): 7 s on 16 vCPUs (AMD EPYC).", "HSE06 band edges of a bulk crystal in our DFT code (2 atoms): 4 s on 16 vCPUs (AMD EPYC).", "r²SCAN+rVV10 relaxation of a slab in our DFT code, 3 runs (56 to 156 atoms): 22 to 629 s each on 16 vCPUs (AMD EPYC, Intel Xeon).", "r²SCAN+rVV10 single point of a slab in our DFT code, 3 runs (56 to 156 atoms): 20 to 300 s each on 16 vCPUs (AMD EPYC)."]}